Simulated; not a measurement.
{"reaction": "Mo(C6H6)(CO)2 + CH4 → MoH(C6H6)(CH3)(CO)2", "what": "Oxidative addition in the gas: the metal inserts into the C–H bond of CH4.", "abbreviations": {"C6H6": "benzene, C6H6"}, "about": "One reaction of two uncharged molecules in the gas. The first is a precursor for atomic layer or chemical vapour deposition, a fragment of one or the product of its earlier exchanges, and the other a co-reactant, etchant, by-product or radical that it may meet. Such reactions run where doses overlap, and are only analogues of those on a surface. The reaction was listed by rule, so the same pair may react faster in another way, and its molecules may never have been made. Each is taken as a monomer, though some, such as BH3 and many of Al's, dimerise. Formulas show which atoms are joined, and no multiple bonds.", "method": {"program": "PySCF 2.15.1, in Gaussian basis sets with density fitting. Elements beyond Kr have scalar-relativistic core potentials, and lighter ones no relativity.", "search": "The learned potential OrbMol-v2 searched each molecule's shapes, conformers and spins. It sought the path from random guesses with the bonds half made, and by drawing the free molecules together, and followed each saddle down on both sides. Isomers of one complex are taken to interconvert freely.", "structures": "The lowest few forms of each molecule and the lowest path's saddles were relaxed in ωB97X-D3(BJ), in def2-TZVP with def2-SVP on C and H. So were that path's intermediates, and the reactants' complex and the deepest one where the potential binds them by over 34 kJ/mol, in one whole spin. That functional also gave the harmonic vibrations (by finite differences), the dipoles, the Mayer bond orders and the Hirshfeld charges, whose free atoms are spherical, spin-restricted Hartree–Fock ones.", "energies": "Single points on those structures in def2-TZVPD, with no counterpoise correction. ωB97M-V is the main method, and each molecule has the spin that is lowest in it. Open shells are unrestricted, and so is a singlet saddle, pair's complex or molecule with a partly filled d shell, where ωB97X-D3(BJ) finds that lower. Those states were tested for stability only in that functional, from which the others start. The d⁰ molecules of Cr, Ru and Os were tested too, unless a doubt says otherwise, but are taken as open shells only where all four functionals prefer that by 8 kJ/mol or more, since exact exchange favours it. Other singlet molecules are restricted and untested. r²SCAN has no exact exchange, and usually puts barriers too low. Spin–orbit coupling is left out, but for the levels of free O, OH and halogen atoms, which are from separate first-order PBE0 runs in our DFT code.", "thermal_terms": "Ideal gases at 1 bar, of rigid rotors with unscaled harmonic vibrations, each in one conformer. The entropy of modes under about 100 cm⁻¹ is damped by Grimme's formula. All the methods share these terms.", "rates": "Transition-state theory from the free reactants over each saddle, with Eckart's tunnelling. That is in series with their meeting, as hard spheres 5 Å across, and with the products' parting, by detailed balance with such a meeting (or for a single product, with its falling apart at kT/h). They're forward rates, in the limit of high pressure, with any complex in a steady state. An error of 10 kJ/mol changes one eightfold at 300 °C. The shared entropies' error can be tenfold too, and isn't in the spread."}, "known_errors": ["Against measurements on small molecules, ωB97M-V missed three of our five marks. Its reaction enthalpies are off by 7 kJ/mol on average (8%) in 27 cases with no transition metal, which passed, and by 20 (24%) in 14 with one, which missed. Its 16 rates of abstraction are off threefold on average, which passed. Its 12 other rates are off twentyfold, and their changes between like cases by 106%, which missed. The worst are its only two of transition metals: Ti(NMe2)4 with NH3 is ten million times too slow, for no known reason, and Fe(CO)4 with H2, which changes spin, 20,000 times too fast. Its 20 activation energies are off by 7 kJ/mol (42%), which missed. In that order CCSD(T), which lacks that Ti case, is off by 6%, 16%, elevenfold, eightfold and 21%. Four more cases have no calculated rate. Nearly all the rates are of silanes and germanes, and none is of Mo, W, Ru, Rh or Ir, nor of an exchange between centres, a silylation, an addition to an oxo or a transfer of O.", "In 47 random cases with a rate, most of them small, a separate search from other random starts gave one over ten times higher in 1 (2%), by 300,000 times, and over ten times lower in 2.", "DFT refines only the potential's lowest saddle for a stage, unless that fails. "], "molecules": {"Mo(C6H6)(CO)2": {"spin": "singlet", "charges_e": ["Mo +0.32"], "dipole_D": 3.94, "symmetry_number": 1}, "CH4": {"spin": "singlet", "reacting_bonds": ["C–H 1.10 Å, order 1.00"], "dipole_D": 0.0, "symmetry_number": 12}, "MoH(C6H6)(CH3)(CO)2": {"spin": "singlet", "reacting_bonds": ["Mo–C 2.26 Å, order 0.99", "Mo–H 1.70 Å, order 0.79"], "charges_e": ["Mo +0.30"], "dipole_D": 4.96, "symmetry_number": 1}}, "the_parted_bond_in_the_product": "C–H 3.66 Å, order 0.00", "reaction_enthalpy_at_298_K_kJ_mol": {"ωB97M-V": -16.0, "PW6B95-D3(BJ)": 0.5, "PBE0-D3(BJ)": -7.8, "r²SCAN-D4": -12.9, "range": "16.5 kJ/mol, 177% of their mean size", "signs": "too near zero to tell"}, "of_which_zero_point_kJ_mol": 0.4, "reaction_entropy_at_298_K_J_mol_K": -136.9, "ωB97M-V_reaction_free_energy_at_1_bar_kJ_mol": {"100 °C": 35.2, "200 °C": 48.8, "300 °C": 62.1, "400 °C": 75.2}, "paths": [{"whole_spin": "singlet", "tries": 224, "path": "The lowest found. A lower one may exist.", "stages": [{"imaginary_mode_cm-1": "838i", "enthalpy_over_the_free_reactants_at_298_K_kJ_mol": {"ωB97M-V": 36.9, "PW6B95-D3(BJ)": 41.6, "PBE0-D3(BJ)": 28.5, "r²SCAN-D4": 22.5, "range": "19.1 kJ/mol, 59% of their mean size", "signs": "agree"}, "of_which_zero_point_kJ_mol": -3.9, "entropy_at_298_K_J_mol_K": -133.7, "parting": ["C–H 1.65 Å, order 0.27"], "forming": ["Mo–C 2.29 Å, order 0.76", "Mo–H 1.69 Å, order 0.56"], "other_bonds_between_the_two": ["C–H 1.96 Å, order 0.13"], "charge_on_the_first_reactants_atoms_e": 0.13, "structure_Å": "Mo 0.00 0.00 0.00; C 1.83 1.05 0.87; H 2.84 0.65 0.90; C 1.42 1.85 -0.23; H 2.10 2.06 -1.05; C 0.09 2.33 -0.27; H -0.26 2.88 -1.14; C -0.82 2.04 0.78; H -1.85 2.39 0.73; C -0.36 1.32 1.93; H -1.05 1.11 2.76; C 0.95 0.85 1.98; H 1.29 0.27 2.84; C 0.97 -1.70 -0.01; O 1.56 -2.70 -0.03; C -1.58 -1.11 0.39; O -2.52 -1.73 0.65; C -0.98 0.18 -2.07; H -1.87 0.77 -1.83; H -1.33 -0.75 -2.54; H -0.39 0.73 -2.82; H 0.35 -0.63 -1.53"}], "lowest_complexes_found": [{"what": "an intermediate with both the old and the new bonds, off the path that was found", "enthalpy_over_the_free_reactants_at_298_K_kJ_mol": {"ωB97M-V": -39.3, "PW6B95-D3(BJ)": -38.8, "PBE0-D3(BJ)": -42.6, "r²SCAN-D4": -43.7, "range": "4.9 kJ/mol, 12% of their mean size", "signs": "agree"}, "entropy_at_298_K_J_mol_K": -117.3, "parting": ["C–H 1.12 Å, order 0.89"], "forming": ["Mo–C 2.67 Å, order 0.21", "Mo–H 2.16 Å, order 0.10"], "charge_on_the_first_reactants_atoms_e": -0.05}]}], "rates": {"°C": [100, 200, 300, 400], "log10_rate_constant_cm3_per_molecule_and_s": {"ωB97M-V": [-18.4, -17.2, -16.3, -15.7], "PW6B95-D3(BJ)": [-19.0, -17.7, -16.8, -16.1], "PBE0-D3(BJ)": [-17.2, -16.2, -15.6, -15.1], "r²SCAN-D4": [-16.4, -15.6, -15.0, -14.6], "range": [2.6, 2.1, 1.8, 1.5]}, "ωB97M-V_log10_chance_per_collision": [-9.1, -8.0, -7.2, -6.6], "ωB97M-V_limited_at_300_°C_by": "a saddle", "ωB97M-V_tunnelling_factor_at_the_highest_saddle": [1.6, 1.3, 1.2, 1.2]}, "doubts": ["A single product has to lose its energy in collisions, so at a reactor's low pressure the rate can be far lower, or the product may fall apart in another way.", "Some of these results are doubtful; see the notes after them."], "notes_on_the_results": {"doubts": ["On the potential the singlet saddle's descent towards the products stops in a strained form, about 22 kJ/mol over them. The way between the two wasn't sought, so the barrier may be higher.", "The product's values are for its lowest isomer, whose new ligands are 134° apart. The path may end in a higher isomer that has them side by side, and no way between the two was sought."]}, "run_times": ["search over shapes, conformers and spins, with the learned potential OrbMol-v2, 3 runs (5 to 22 atoms): 9 to 217 s each on 4 vCPUs (AMD EPYC, Intel Xeon).", "ωB97X-D3(BJ) relaxations and vibrations, and single points in four functionals, in PySCF, 2 runs (17 to 22 atoms): 3,706 to 4,476 s each on 8 vCPUs (AMD EPYC).", "ωB97X-D3(BJ) relaxations and vibrations, and single points in four functionals, in PySCF (5 atoms): 15 s on 4 vCPUs (AMD EPYC).", "search for a reaction's path, with the learned potential OrbMol-v2, 2 runs (22 atoms): 633 to 1,170 s each on 16 vCPUs (AMD EPYC, Intel Xeon).", "ωB97X-D3(BJ) saddle search and vibrations, and single points in four functionals, in PySCF (22 atoms): 3,252 s on 8 vCPUs (AMD EPYC).", "ωB97X-D3(BJ) relaxation of a complex, its vibrations, and single points in four functionals, in PySCF (22 atoms): 6,118 s on 8 vCPUs (AMD EPYC)."]}